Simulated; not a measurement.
{"formula": "Fr2HgTe2", "space_group": "C2/m", "property": "effective masses", "method": {"name": "r²SCAN+rVV10 without spin–orbit coupling or phonons, as the bare bands' conductivity masses, averaged over each edge's carriers at 300 K", "program": "The DFT code and BoltzTraP2 26.3.1", "known_error": "In our tests against HSE06 with spin–orbit coupling, r²SCAN's mean masses were 8% off for the electrons of 12 semiconductors and 13% off for the holes of nine, which were mostly too light."}, "notes": ["A carrier's mass is the harmonic mean over directions.", "The distance to the next band is the least at one k-point, among the states within 0.1 eV of the edge.", "Spin–orbit coupling on its heavy atoms can change the masses markedly.", "Coordinates of k are in the reciprocal axes of the conventional cell.", "The remaining notes are on the crystal's structure and ground state.", "Nearly all the compounds of Fr from which the hull is built are copies of like elements' compounds, so a missing competing phase is likelier than usual.", "The gap in r²SCAN+rVV10 is typically 20 to 30% too narrow, by our tests.", "With spin–orbit coupling a gap in r²SCAN+rVV10 is usually too narrow, so it needn't be nearer the real one than the gap without."], "caution": "The crystal's structure or ground state is in some doubt; see the notes after the results.", "structure": {"cell": {"a": 16.404, "b": 6.278, "c": 4.893, "beta": 105.68}, "sites": [["Fr", "4i", 0.3448, 0, 0.0953], ["Hg", "2a", 0, 0, 0], ["Te", "4i", 0.1422, 0, 0.4034]], "relaxed_in": "r²SCAN+rVV10", "starting_structure": "a guess, made by putting other elements into another crystal's structure, with its cell estimated from like compounds, by learned potentials and a fit to DFT's volumes"}, "values": {"electron_mass_mₑ": 0.31, "electron_masses_by_direction_mₑ": {"at 19° from [101]": 0.22, "along b": 0.36, "at 21° from c": 0.47}, "electron_density_of_states_mass_mₑ": 0.32, "effective_density_of_conduction_states_at_300_K_per_cm3": 4.5e+18, "conduction_bottom_at": "Γ", "distance_to_the_next_conduction_band_eV": 1.31, "hole_mass_mₑ": 1.3, "hole_masses_by_direction_mₑ": {"at 7° from the normal to the ab plane": 0.91, "along b": 1.6, "at 7° from a": 2.0}, "hole_density_of_states_mass_mₑ": 2.0, "effective_density_of_valence_states_at_300_K_per_cm3": 7e+19, "valence_top_at": "zone-boundary point k = (1, 0, 0)", "distance_to_the_next_valence_band_eV": 0.0}, "ground_state": {"method": "r²SCAN+rVV10", "program": "dft", "energy_above_hull_meV_per_atom": 1, "magnetic_order": "none"}, "notes_on_the_results": {"notes": ["The remaining notes are on the crystal's structure and ground state.", "The crystal's relaxation moved far from the starting structure."]}, "run_times": {"this_property": ["r²SCAN+rVV10 single point with band energies (5 atoms, 48 k-points, bands at 66 k-points): 47 s on 4 vCPUs (Intel Xeon).", "r²SCAN+rVV10 single point with band energies, 4 runs (5 atoms, 48 k-points): from 10 s (bands at 299 k-points) to 29 s (bands at 264 k-points) on 16 vCPUs, summing to 71 s.", "BoltzTraP2, band interpolation and Boltzmann transport (5 atoms, 4 bands, 589 irreducible k-points): 6 s on 4 vCPUs (Intel Xeon).", "Together these used 22 vCPU-minutes."]}}